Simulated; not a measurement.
{"material": "Fm-3m HoAs(100) on F-43m GaAs(100)", "family": "metals on semiconductors and insulators", "design": {"substrate": "GaAs", "film": "HoAs", "fit": 1}, "method": "One abrupt interface between two stoichiometric slabs in vacuum, at 0 K, with the film strained to the substrate. Indices are on the axes of each space group's standard setting. Each crystal was relaxed beforehand in r²SCAN+rVV10 in VASP. The learned potential PET-MAD ranked its faces and endings, and with D3 chose the arrangement, and but for magnetic metals and some other magnets set the film's thinning and inner displacements and each slab's far face, which DFT holds as they are. r²SCAN+rVV10 in our DFT code (PAW, 480 eV, dipole correction) relaxed up to 6 Å on each side of the interface, and the same atoms of each slab alone, for up to three pairs of endings. The values are those of the pair with the highest work of separation less the cost of its two cuts, which is the potential's less what the bare slabs gain in DFT. Band edges are those of the unstrained bulk crystals in HSE06, plus any spin–orbit shift from r²SCAN in VASP, lined up by the atoms' potentials in each slab's middle, and followed to the interface along any field there.", "check_against_measurements": {"summary": "The barriers were compared with published measurements on 249 pairs, whatever face was measured and with a pair's two barriers related by its measured gap, and were 0.45 eV off for electrons and 0.53 for holes (root mean square), with the largest misses on wide gaps. Their differences between two substrates under one metal beat predicting none, though for electrons only narrowly without the gaps of over 5 eV, but those between two metals on one substrate didn't: they were 0.44 eV off against 0.38, though 70% of those measured at 0.2 eV or more had the right sign. The works were compared with those of 62 pairs, mostly from liquid drops on ceramics or glass and then raised by 28% (the median by which the solid metals' calculated surface energies exceed their liquids' measured surface tensions), and were 0.76 J/m² too high on average, most of all on nitrides, SiC and diamond, and their differences were worse than predicting none (1.04 against 0.54 J/m²). The dipole is unchecked. Where two metals' barriers were calculated to differ by 0.65 eV or more, the measured difference was typically a third of that, so a ranking of metals is the calculation's, and may not hold in real contacts. The 25 electron barriers that were calculated at 0.6 eV or less, with 1.5 eV or more for holes, were 0.5 eV too low on average. About a fifth of the library was added after this comparison: most of its magnets, ordered alloys and semimetals, every crystal of over 24 atoms, and those with Pr, Nd or a noble gas. Eleven electron barriers with those metals, seven of them Cr's, were then 0.77 eV off, or 0.43 without Cr on BN, which was 2.2 eV too low. Three more were stopped unfinished.", "properties": {"electron barrier": {"bar": "missed, with an error in a change of substrate of 0.63 eV, against a bar of 0.40 and 1.31 for predicting no change", "least_change_taken_as_resolved": "0.65 eV"}, "hole barrier": {"bar": "missed, with an error in a change of substrate of 0.80 eV, against a bar of 0.40 and 1.71 for predicting no change", "least_change_taken_as_resolved": "0.8 eV"}}, "failed": {"a barrier's change between two metals on one substrate": "an error of 0.44 eV, against a bar of 0.40 and 0.38 for predicting no change", "work of separation": "an error in a change of 1.04 J/m², against a bar of 0.45 and 0.54 for predicting no change"}}, "known_limit": "Against measurements of liquid metals on crystals with a gap, this method's works of separation did worse than predicting no change. They are those of ideal, clean faces, and can be many times the measured ones, above all on diamond, SiC and nitrides. Where our DFT code holds a lanthanide's 4f shell in the core, it uses pslibrary's PAW files with an added f projector. That projector was set by agreement with VASP, so a repeat in VASP isn't wholly independent. Our DFT code often warns that a k-mesh, which is shifted off Γ, lacks the crystal's symmetry. For 107 bulk crystals with that warning, the HSE06 gaps were within 0.1 eV of VASP's. Its effect on the slabs is untested.", "warnings": ["The 4f electrons of Ho are held in the core, as for a trivalent atom, by pslibrary's PAW files with an added f projector that was set by agreement with VASP.", "Nothing tests how far the two crystals would react in time, or whether this interface could be grown. Other faces, endings or oxygen contents can give very different values."], "caution": "Some of these results are doubtful; see the notes after them.", "substrate": {"formula": "GaAs", "space_group": "F-43m", "lattice_lengths_A": [5.65, 5.65, 5.65], "face": "(100)", "cells_in_the_ending": 2, "outer_planes_before_relaxing": "Ga, As₂ at 1.4 Å, Ga₂ at 2.8 Å", "on_the_relaxed_bare_face": "each element's outermost atom lies at a depth of 0.0 Å for Ga and 0.1 Å for As", "hse06_gap_eV": 1.31, "r2scan_rvv10_gap_without_spin_orbit_coupling_eV": 1.02, "spin_orbit_coupling_included": true, "bare_ionisation_energy_eV": 4.86, "bare_electron_affinity_eV": 3.55}, "film": {"formula": "HoAs", "space_group": "Fm-3m", "lattice_lengths_A": [5.763, 5.763, 5.763], "face": "(100)", "cells_in_the_ending": 1, "outer_planes_before_relaxing": "HoAs, HoAs at 2.9 Å", "on_the_relaxed_bare_face": "each element's outermost atom lies at a depth of 0.0 Å for As and 0.2 Å for Ho", "note": "The lattice lengths are the unstrained crystal's, and the bare levels the strained film's.", "bare_work_function_eV": 4.02}, "fit": "2 cells of HoAs(100) on 2 of GaAs(100), with [010] along [001], in 31.9 Å² and 48 atoms; the film is strained by −2.0% and −2.0% in the plane and +0.7% along its normal", "values": {"electron_barrier_eV": 1.28, "hole_barrier_eV": 0.03, "work_of_separation_J_per_m2": 1.22, "shortest_distance_across_A": 2.83, "interface_dipole_eV": -0.82}, "standard_errors": {"electron_barrier_eV": 0.2, "hole_barrier_eV": 0.2, "interface_dipole_eV": 0.2}, "definitions": {"electron_barrier_eV": "The substrate's conduction edge less the Fermi level.", "hole_barrier_eV": "The Fermi level less the substrate's valence edge.", "work_of_separation_J_per_m2": "The energy to part the interface into two relaxed slabs, with the film still strained.", "shortest_distance_across_A": "The shortest distance between an atom of the substrate and one of the film.", "interface_dipole_eV": "How far joining raises the film's levels against the substrate's, from where a common vacuum level puts them.", "standard_errors": "Rough allowances for tied endings, a field in a slab, charge in r²SCAN's bands or a semimetal's gap on the k-mesh. They aren't statistical, and leave out the method's own error."}, "search": ["the learned potential PET-MAD, with D3's dispersion, relaxed 32 placings of 2 pairs of endings, and has a work of separation of 1.20 J/m² for this one", "GaAs(100) is made neutral by a partly filled outer plane, and ends, before relaxing and in 2 cells of its face, in Ga, As₂ at 1.4 Å, Ga₂ at 2.8 Å", "HoAs ends, before relaxing and in one cell of its face, in HoAs, HoAs at 2.9 Å", "the potential has no spin, and was given Y in place of Ho"], "other_endings": ["in the same DFT with GaAs ending in As, Ga₂ at 1.4 Å, As₂ at 2.8 Å, which ranks 0.58 J/m² behind: electron barrier 1.19 eV, hole barrier 0.11 eV, dipole −1.85 eV and work of separation 1.01 J/m², with a bare ionisation energy of 5.98 eV for GaAs and As–As nearest across (its joined cell's furthest atom, of Ga, moved 1.03 Å; less sure, for a field in a slab, states deep in a bare slab's gap and the start of a reaction or of mixing)"], "bonding": "shortest distance across 2.83 Å (As–Ga, the film's atom first); contacts within 1.17 times their covalent radii and 0.7 Å of both atoms' shortest: Ho–As 6.3 per nm² at 2.95 Å, Ho–Ga 6.3 per nm² at 3.03 Å", "structure": {"cell_A": [[3.995, 3.995, 0.0], [-3.995, 3.995, 0.0], [0.0, 0.0, 44.8]], "symbols": "Ga As As Ga Ga As As Ga Ga As As Ga Ga As As Ga Ga As As Ga Ga As As Ga Ga As As Ga Ga As As Ga Ho As Ho As Ho As Ho As Ho As Ho As Ho As Ho As", "substrate_atoms": 32, "positions_from_the_learned_potential_A": [[-3.99, 3.99, 6.53], [-0.0, 5.7, 6.62], [-0.01, 2.29, 6.62], [1.99, 2.0, 8.13], [1.99, 5.99, 8.13], [-2.0, 3.99, 9.58], [2.0, 3.99, 9.57], [0.0, 0.0, 10.98], [-0.0, 3.99, 10.98], [-0.0, 5.99, 12.4], [-0.0, 2.0, 12.4], [2.0, 2.0, 13.81], [-2.0, 2.0, 13.81], [-2.0, 3.99, 15.22], [2.0, 3.99, 15.22], [0.0, 0.0, 16.63], [-0.0, 3.99, 16.63], [-0.0, 5.99, 18.05], [-0.0, 2.0, 18.05], [2.0, 2.0, 19.46], [-2.0, 2.0, 19.46], [-2.0, 3.99, 20.87], [2.0, 3.99, 20.87], [-0.0, 0.0, 22.3], [0.0, 4.0, 22.28], [-0.0, 5.98, 23.69], [-0.0, 2.01, 23.69], [2.0, 2.0, 25.12], [-2.0, 2.0, 25.12], [-2.26, 4.0, 26.54], [2.24, 4.0, 26.54], [-0.01, 3.99, 27.34], [-0.0, 6.0, 38.12], [2.0, 4.01, 38.27], [2.0, 4.0, 35.3], [-0.0, 6.0, 35.27], [-0.0, 5.97, 32.35], [2.03, 4.01, 32.39], [2.09, 4.01, 29.5], [-0.0, 5.9, 29.39], [-0.0, 2.01, 38.12], [-2.0, 4.01, 38.27], [-2.0, 4.0, 35.3], [-0.0, 2.01, 35.27], [-0.0, 2.05, 32.36], [-2.04, 4.01, 32.39], [-2.1, 4.01, 29.5], [-0.0, 2.12, 29.39]], "relaxed_positions_A": [[-3.99, 3.99, 6.53], [-0.0, 5.7, 6.62], [-0.01, 2.29, 6.62], [1.99, 2.0, 8.13], [1.99, 5.99, 8.13], [-2.0, 3.99, 9.58], [2.0, 3.99, 9.57], [0.0, 0.0, 10.98], [0.0, 3.99, 10.98], [0.0, 5.99, 12.4], [0.0, 2.0, 12.4], [2.0, 2.0, 13.81], [-2.0, 2.0, 13.81], [-2.0, 3.99, 15.22], [2.0, 3.99, 15.22], [0.0, 0.0, 16.63], [0.0, 3.99, 16.63], [0.0, 5.99, 18.05], [0.0, 2.0, 18.05], [2.0, 2.0, 19.46], [-2.0, 2.0, 19.46], [-2.0, 3.99, 20.87], [2.0, 3.99, 20.87], [-0.0, 0.0, 22.29], [-0.0, 3.99, 22.28], [0.0, 5.98, 23.69], [0.0, 2.01, 23.69], [2.0, 2.0, 25.11], [-2.0, 2.0, 25.11], [-2.25, 4.0, 26.55], [2.25, 4.0, 26.55], [-0.0, 3.99, 27.28], [-0.0, 6.0, 38.06], [2.0, 4.0, 38.21], [2.0, 4.0, 35.24], [-0.0, 6.0, 35.21], [-0.0, 5.97, 32.32], [2.03, 4.0, 32.36], [2.07, 4.0, 29.49], [-0.0, 5.91, 29.38], [-0.0, 2.01, 38.06], [-2.0, 4.0, 38.21], [-2.0, 4.0, 35.24], [-0.0, 2.0, 35.21], [-0.0, 2.03, 32.33], [-2.03, 4.0, 32.36], [-2.07, 4.0, 29.49], [-0.0, 2.09, 29.38]], "largest_force_eV_per_A": 0.017}, "notes_on_the_results": {"warnings": ["GaAs's bare levels, and so the dipole, are those of its partly filled plane, and may be far from a real surface's. So may the line-up, where the crystals hardly bond.", "The Fermi level has reached r²SCAN's own valence band, whose carriers hold it back, so the barriers are less sure. The edges are read just behind the relaxed atoms.", "HoAs has few states at its Fermi level, which its faces, strain or doping can therefore move, and it's calculated without spin–orbit coupling. On this k-mesh its slab shows a gap of 0.11 eV, within which that level is unsure, and the standard errors allow half of it."]}, "run_times": ["structure search with the learned potential PET-MAD and D3 (48 atoms): 104 s on 16 vCPUs (AMD EPYC).", "r²SCAN+rVV10 potentials and edges of a bulk crystal in our DFT code (2 atoms): 9 s on 16 vCPUs (Intel Xeon).", "HSE06 band edges of a bulk crystal in our DFT code (2 atoms): 11 s on 16 vCPUs (Intel Xeon).", "r²SCAN+rVV10 relaxation of a slab in our DFT code, 5 runs (16 to 48 atoms): 34 to 149 s each on 16 vCPUs (AMD EPYC).", "r²SCAN+rVV10 single point of a slab in our DFT code, 5 runs (16 to 48 atoms): 37 to 255 s each on 16 vCPUs (AMD EPYC)."]}